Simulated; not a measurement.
{"series": "The size of S on a site of O in crystals with a gap, at the charge -1", "what_changes": "the host", "about": "These values are gathered from the members' own records, and the series may have further members that aren't given here. A pair of members is compared in the methods that have both. The methods disagree on it if two put it in opposite orders, each by more than any stated margin, and it's otherwise too close to tell if one is within that margin. Signs are counted likewise. A percentage is null where the mean size is within the margin. Agreement between methods doesn't show that they're right.", "quantities": [{"quantity": "the relaxation volume with the Fermi level tied to the valence band's edge, in Å³", "methods_and_checks": ["Plane-wave PAW DFT, from supercells' stresses, with each method on its own lattice. Against measurements, and as a share of their mean size, HSE06 missed the volumes of 12 dopants in Si, Ge, GaAs and diamond by 20% on average, the pressure shifts of 16 levels in Si, Ge, GaAs and InP by 19%, and the traceless dipoles of 6 defects in Si and diamond by 26%, with every clear sign right. Most of those levels' shifts are largely the band's own. No other host was checked, and so no oxide or nitride."], "members": [{"member": "monoclinic HfO2", "HSE06": 7.0, "DD-r²SCAN": 7.3, "r²SCAN": 6.5}, {"member": "monoclinic ZrO2", "HSE06": 5.8, "DD-r²SCAN": 5.3, "HSEsol": 5.2}, {"member": "polar Hf0.5Zr0.5O2 with its cations ordered", "HSE06": 11.7, "DD-r²SCAN": 12.0, "r²SCAN": 11.6}], "agreement": {"margin": 0.7, "all methods": {"on_each_member's_sign": {"agree": 3, "disagree": 0}, "on_each_pair's_order": {"agree": 3, "disagree": 0}}, "DD-r²SCAN against HSE06": {"on_each_member's_sign": {"agree": 3, "disagree": 0}, "on_each_pair's_order": {"agree": 3, "disagree": 0}, "mean_difference": 0.0333, "mean_absolute_difference_as_percent_of_the_mean_size": 4.5, "mean_absolute_difference_in_changes_between_members_as_percent_of_their_mean_size": 13.6}, "r²SCAN against HSE06": {"on_each_member's_sign": {"agree": 2, "disagree": 0}, "on_each_pair's_order": {"agree": 1, "disagree": 0}, "mean_difference": -0.3, "mean_absolute_difference_as_percent_of_the_mean_size": 3.2, "mean_absolute_difference_in_changes_between_members_as_percent_of_their_mean_size": 8.5}}}]}